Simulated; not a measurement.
{"material": "P-3m1 CaMg₂As₂(0001) on Fd-3m La₂Zr₂O₇(110)", "family": "junctions of semiconductors and insulators", "design": {"substrate": "La2Zr2O7", "film": "CaMg2As2", "fit": 1}, "method": "One abrupt interface between two stoichiometric slabs in vacuum, at 0 K, with the film strained to the substrate. Indices are on the axes of each space group's standard setting. Each crystal was relaxed beforehand in r²SCAN+rVV10 in VASP. The learned potential PET-MAD ranked its faces and endings, and with D3 chose the arrangement, and but for magnetic metals and some other magnets set the film's thinning and inner displacements and each slab's far face, which DFT holds as they are. r²SCAN+rVV10 in our DFT code (PAW, 480 eV, dipole correction) relaxed up to 6 Å on each side of the interface, and the same atoms of each slab alone, for up to three pairs of endings. The values are those of the pair with the highest work of separation less the cost of its two cuts, which is the potential's less what the bare slabs gain in DFT. Band edges are those of the unstrained bulk crystals in HSE06, plus any spin–orbit shift from r²SCAN in VASP, lined up by the atoms' potentials in each slab's middle, and followed to the interface along any field there.", "check_against_measurements": {"summary": "The valence offsets were compared with published measurements on 103 pairs, whatever face was measured, and the conduction offsets on 40, many of them derived from measured gaps. They were 0.91 and 0.93 eV off (root mean square). Half of the valence offsets were within 0.38 eV, but 19 missed by over 1 eV, and the worst by 3.9 eV. Sorted afterwards, those with a face that is said to be made neutral by a partly filled plane, or with a warning of a field, did no better than predicting no change, and those with a gap of over 6 eV were about 1.2 eV off. The work and the dipole are unchecked. About a fifth of the library was added after this comparison: most of its magnets, ordered alloys and semimetals, every crystal of over 24 atoms, and those with Pr, Nd or a noble gas.", "properties": {"valence offset": {"bar": "missed, with a mean error in a change of 0.92 eV, against a bar of 0.35 and 1.76 for predicting no change", "least_change_taken_as_resolved": "0.95 eV"}, "conduction offset": {"bar": "missed, with a mean error in a change of 0.70 eV, against a bar of 0.35 and 1.42 for predicting no change", "least_change_taken_as_resolved": "0.95 eV"}}}, "known_limit": "Our DFT code often warns that a k-mesh, which is shifted off Γ, lacks the crystal's symmetry. For 107 bulk crystals with that warning, the HSE06 gaps were within 0.1 eV of VASP's. Its effect on the slabs is untested.", "warnings": ["Nothing tests how far the two crystals would react in time, or whether this interface could be grown. Other faces, endings or oxygen contents can give very different values."], "caution": "Some of these results are doubtful; see the notes after them.", "substrate": {"formula": "La2Zr2O7", "space_group": "Fd-3m", "lattice_lengths_A": [10.784, 10.784, 10.784], "face": "(110)", "cells_in_the_ending": 1, "outer_planes_before_relaxing": "O₂, LaZr at 0.3 Å, O₂ at 0.7 Å, La₂Zr₂O₆ at 2.2 Å (the cut goes through a plane of O₄, and leaves it partly filled, with O₂)", "on_the_relaxed_bare_face": "each element's outermost atom lies at a depth of 0.0 Å for O, 0.2 Å for La and 0.3 Å for Zr", "hse06_gap_eV": 5.55, "r2scan_rvv10_gap_without_spin_orbit_coupling_eV": 4.49, "spin_orbit_coupling_included": true, "bare_ionisation_energy_eV": 6.64, "bare_electron_affinity_eV": 1.1}, "film": {"formula": "CaMg2As2", "space_group": "P-3m1", "lattice_lengths_A": [4.335, 4.335, 7.099], "face": "(0001)", "cells_in_the_ending": 1, "outer_planes_before_relaxing": "Mg, As at 0.8 Å, Ca at 2.6 Å", "on_the_relaxed_bare_face": "each element's outermost atom lies at a depth of 0.0 Å for Mg, 0.6 Å for As and 2.4 Å for Ca", "note": "The lattice lengths are the unstrained crystal's, and the bare levels the strained film's.", "hse06_gap_eV": 1.84, "r2scan_rvv10_gap_without_spin_orbit_coupling_eV": 1.64, "spin_orbit_coupling_included": true, "bare_ionisation_energy_eV": 4.0, "bare_electron_affinity_eV": 2.16}, "fit": "10 cells of CaMg₂As₂(0001) on 2 of La₂Zr₂O₇(110), with [1-100] along [1-10], in 164.5 Å² and 370 atoms; the film is strained by +1.6% and −0.5% in the plane and −0.2% along its normal", "values": {"valence_offset_eV": 3.59, "conduction_offset_eV": -0.12, "work_of_separation_J_per_m2": 0.86, "shortest_distance_across_A": 1.99, "interface_dipole_eV": 0.94, "alignment": "between types I and II, as the two conduction edges are nearly level"}, "standard_errors": {}, "definitions": {"valence_offset_eV": "The film's valence edge less the substrate's.", "conduction_offset_eV": "The film's conduction edge less the substrate's.", "work_of_separation_J_per_m2": "The energy to part the interface into two relaxed slabs, with the film still strained.", "shortest_distance_across_A": "The shortest distance between an atom of the substrate and one of the film.", "interface_dipole_eV": "How far joining raises the film's levels against the substrate's, from where a common vacuum level puts them."}, "search": ["the learned potential PET-MAD, with D3's dispersion, relaxed 32 placings, and has a work of separation of 0.86 J/m² for this one", "La₂Zr₂O₇ ends, before relaxing and in one cell of its face, in O₂, LaZr at 0.3 Å, O₂ at 0.7 Å, La₂Zr₂O₆ at 2.2 Å (the cut goes through a plane of O₄, and leaves it partly filled, with O₂)", "CaMg₂As₂ ends, before relaxing and in one cell of its face, in Mg, As at 0.8 Å, Ca at 2.6 Å"], "other_endings": [], "bonding": "shortest distance across 1.99 Å (Mg–O, the film's atom first); contacts within 1.17 times their covalent radii and 0.7 Å of both atoms' shortest: Mg–O 3.6 per nm² at 1.99–2.11 Å, As–Zr 1.2 per nm² at 2.95–3.15 Å, As–La 1.2 per nm² at 3.07–3.14 Å", "structure": {"cell_A": [[7.625, 0.0, 0.0], [0.0, 21.567, 0.0], [0.0, 0.0, 53.76]], "symbols": "O O La Zr O O La La Zr Zr O O O O O O O O O O La La Zr Zr O O O O La La Zr Zr O O O O O O O O O O La La Zr Zr O O O O La La Zr Zr O O O O O O O O O O La La Zr Zr O O O O La La Zr Zr O O O O O O O O O O La La Zr Zr O O O O La La Zr Zr O O O O O O O O La Zr O O O O La Zr O O La La Zr Zr O O O O O O O O O O La La Zr Zr O O O O La La Zr Zr O O O O O O O O O O La La Zr Zr O O O O La La Zr Zr O O O O O O O O O O La La Zr Zr O O O O La La Zr Zr O O O O O O O O O O La La Zr Zr O O O O La La Zr Zr O O O O O O O O La Zr O O Mg As Ca As Mg Mg As Ca As Mg Mg As Ca As Mg Mg As Ca As Mg Mg As Ca As Mg Mg As Ca As Mg Mg As Ca As Mg Mg As Ca As Mg Mg As Ca As Mg Mg As Ca As Mg Mg As Ca As Mg Mg As Ca As Mg Mg As Ca As Mg Mg As Ca As Mg Mg As Ca As Mg Mg As Ca As Mg Mg As Ca As Mg Mg As Ca As Mg Mg As Ca As Mg Mg As Ca As Mg Mg As Ca As Mg Mg As Ca As Mg Mg As Ca As Mg Mg As Ca As Mg Mg As Ca As Mg Mg As Ca As Mg Mg As Ca As Mg Mg As Ca As Mg Mg As Ca As Mg Mg As Ca As Mg", "substrate_atoms": 220, "positions_from_the_learned_potential_A": [[5.93, 8.13, 6.69], [1.7, 8.14, 6.69], [3.81, 9.62, 6.91], [7.62, 9.26, 7.01], [1.49, 0.01, 7.24], [6.13, 0.01, 7.24], [1.93, 6.74, 8.69], [5.7, 6.74, 8.69], [1.81, 1.2, 8.86], [5.82, 1.2, 8.85], [3.81, 8.34, 8.73], [0.0, 5.55, 8.84], [0.0, 2.13, 8.78], [3.81, 0.68, 8.56], [0.0, 8.57, 8.85], [3.81, 5.23, 8.77], [1.6, 21.53, 10.38], [2.25, 2.71, 10.23], [5.37, 2.71, 10.23], [6.03, 21.53, 10.38], [7.62, 4.05, 10.53], [3.81, 9.31, 10.77], [7.62, 9.36, 10.76], [3.81, 4.12, 10.54], [6.03, 8.11, 11.02], [5.38, 5.39, 11.05], [2.24, 5.39, 11.04], [1.6, 8.11, 11.02], [5.72, 1.35, 12.58], [1.91, 1.35, 12.58], [5.72, 6.74, 12.58], [1.91, 6.74, 12.58], [0.0, 2.7, 12.58], [3.81, 0.0, 12.58], [3.81, 7.63, 12.58], [0.0, 5.85, 12.58], [3.81, 3.16, 12.58], [0.0, 10.32, 12.58], [5.39, 5.39, 14.16], [6.05, 8.09, 14.16], [1.58, 8.09, 14.16], [2.23, 5.39, 14.16], [3.81, 9.44, 14.48], [0.0, 4.04, 14.48], [3.81, 4.04, 14.48], [0.0, 9.44, 14.48], [2.23, 2.7, 14.81], [1.58, 0.0, 14.81], [6.05, 0.0, 14.81], [5.39, 2.7, 14.81], [1.91, 6.74, 16.39], [5.72, 6.74, 16.39], [1.91, 1.35, 16.39], [5.72, 1.35, 16.39], [3.81, 8.09, 16.39], [0.0, 5.39, 16.39], [0.0, 2.23, 16.39], [3.81, 0.46, 16.39], [0.0, 8.55, 16.39], [3.81, 4.93, 16.39], [1.58, 0.0, 17.97], [2.23, 2.7, 17.97], [5.39, 2.7, 17.97], [6.05, 0.0, 17.97], [0.0, 4.04, 18.3], [3.81, 9.44, 18.3], [0.0, 9.44, 18.3], [3.81, 4.04, 18.3], [6.05, 8.09, 18.62], [5.39, 5.39, 18.62], [2.23, 5.39, 18.62], [1.58, 8.09, 18.62], [5.72, 1.35, 20.2], [1.91, 1.35, 20.2], [5.72, 6.74, 20.2], [1.91, 6.74, 20.2], [0.0, 2.7, 20.2], [3.81, 0.0, 20.2], [3.81, 7.63, 20.2], [0.0, 5.85, 20.2], [3.81, 3.16, 20.2], [0.0, 10.32, 20.2], [5.39, 5.39, 21.74], [6.05, 8.12, 21.76], [1.59, 8.1, 21.8], [2.25, 5.38, 21.73], [3.81, 9.29, 22.0], [0.01, 4.08, 22.22], [3.82, 4.12, 22.24], [0.01, 9.39, 22.06], [2.28, 2.7, 22.62], [1.61, 21.53, 22.54], [5.98, 21.54, 22.41], [5.42, 2.74, 22.54], [1.96, 6.76, 24.08], [5.71, 6.78, 24.02], [1.83, 1.25, 24.0], [5.84, 1.24, 23.92], [3.81, 8.39, 24.09], [0.04, 5.57, 23.92], [0.03, 2.16, 24.09], [3.85, 0.92, 24.4], [7.6, 8.66, 23.98], [3.81, 5.26, 23.98], [1.57, 21.56, 25.77], [6.24, 21.5, 25.41], [3.52, 9.84, 25.9], [7.56, 9.29, 25.89], [6.19, 7.79, 26.14], [1.7, 8.23, 26.2], [5.93, 18.92, 6.69], [1.7, 18.92, 6.69], [3.81, 20.41, 6.91], [7.62, 20.04, 7.01], [1.49, 10.79, 7.24], [6.13, 10.79, 7.24], [1.93, 17.53, 8.69], [5.7, 17.53, 8.69], [1.81, 11.99, 8.86], [5.82, 11.98, 8.85], [3.81, 19.12, 8.73], [0.0, 16.33, 8.84], [0.0, 12.92, 8.78], [3.81, 11.46, 8.56], [0.0, 19.35, 8.85], [3.81, 16.01, 8.77], [1.6, 10.75, 10.38], [2.25, 13.49, 10.23], [5.37, 13.5, 10.23], [6.03, 10.75, 10.38], [7.62, 14.84, 10.53], [3.81, 20.1, 10.77], [7.62, 20.14, 10.76], [3.81, 14.9, 10.54], [6.03, 18.89, 11.02], [5.38, 16.17, 11.05], [2.24, 16.17, 11.04], [1.6, 18.89, 11.02], [5.72, 12.13, 12.58], [1.91, 12.13, 12.58], [5.72, 17.52, 12.58], [1.91, 17.52, 12.58], [0.0, 13.48, 12.58], [3.81, 10.78, 12.58], [3.81, 18.41, 12.58], [0.0, 16.64, 12.58], [3.81, 13.94, 12.58], [0.0, 21.11, 12.58], [5.39, 16.18, 14.16], [6.05, 18.87, 14.16], [1.58, 18.87, 14.16], [2.23, 16.18, 14.16], [3.81, 20.22, 14.48], [0.0, 14.83, 14.48], [3.81, 14.83, 14.48], [0.0, 20.22, 14.48], [2.23, 13.48, 14.81], [1.58, 10.78, 14.81], [6.05, 10.78, 14.81], [5.39, 13.48, 14.81], [1.91, 17.52, 16.39], [5.72, 17.52, 16.39], [1.91, 12.13, 16.39], [5.72, 12.13, 16.39], [3.81, 18.87, 16.39], [0.0, 16.18, 16.39], [0.0, 13.02, 16.39], [3.81, 11.25, 16.39], [0.0, 19.33, 16.39], [3.81, 15.71, 16.39], [1.58, 10.78, 17.97], [2.23, 13.48, 17.97], [5.39, 13.48, 17.97], [6.05, 10.78, 17.97], [0.0, 14.83, 18.3], [3.81, 20.22, 18.3], [0.0, 20.22, 18.3], [3.81, 14.83, 18.3], [6.05, 18.87, 18.62], [5.39, 16.18, 18.62], [2.23, 16.18, 18.62], [1.58, 18.87, 18.62], [5.72, 12.13, 20.2], [1.91, 12.13, 20.2], [5.72, 17.52, 20.2], [1.91, 17.52, 20.2], [0.0, 13.48, 20.2], [3.81, 10.78, 20.2], [3.81, 18.41, 20.2], [0.0, 16.64, 20.2], [3.81, 13.94, 20.2], [0.0, 21.11, 20.2], [5.37, 16.16, 21.73], [6.04, 18.88, 21.78], [1.58, 18.92, 21.74], [2.26, 16.19, 21.73], [3.82, 20.06, 21.98], [7.59, 14.86, 22.19], [3.81, 14.89, 22.21], [7.61, 20.16, 22.08], [2.17, 13.54, 22.45], [1.65, 10.77, 22.38], [6.0, 10.75, 22.51], [5.36, 13.47, 22.56], [1.94, 17.5, 23.96], [5.68, 17.49, 24.06], [1.78, 12.08, 23.85], [5.78, 12.04, 23.98], [3.84, 19.06, 23.99], [7.6, 16.31, 23.91], [7.58, 12.96, 24.07], [3.76, 11.81, 24.37], [0.02, 19.34, 23.97], [3.83, 15.95, 23.99], [1.4, 10.77, 25.33], [5.97, 10.79, 25.75], [3.98, 20.5, 25.83], [0.06, 19.97, 25.9], [5.89, 18.96, 26.19], [1.64, 18.57, 26.03], [0.43, 2.29, 47.07], [1.71, 0.13, 46.47], [6.79, 0.14, 44.64], [0.43, 2.29, 42.9], [1.71, 0.13, 42.08], [0.42, 2.29, 40.18], [1.71, 0.13, 39.37], [6.79, 0.13, 37.59], [0.42, 2.29, 35.82], [1.71, 0.13, 35.0], [0.42, 2.29, 33.1], [1.71, 0.13, 32.3], [6.79, 0.17, 30.53], [0.39, 2.37, 28.8], [1.64, 0.41, 27.81], [0.43, 6.6, 47.07], [1.71, 4.45, 46.47], [6.79, 4.45, 44.64], [0.43, 6.6, 42.9], [1.71, 4.45, 42.08], [0.42, 6.6, 40.18], [1.71, 4.45, 39.37], [6.79, 4.45, 37.59], [0.42, 6.6, 35.82], [1.71, 4.45, 35.0], [0.42, 6.6, 33.1], [1.72, 4.43, 32.31], [6.71, 4.45, 30.57], [0.39, 6.52, 29.11], [1.7, 4.5, 28.2], [4.24, 4.45, 47.07], [5.53, 2.29, 46.47], [2.98, 2.29, 44.64], [4.24, 4.45, 42.9], [5.52, 2.29, 42.08], [4.24, 4.45, 40.18], [5.52, 2.29, 39.37], [2.97, 2.29, 37.59], [4.24, 4.45, 35.82], [5.52, 2.29, 35.0], [4.24, 4.45, 33.1], [5.51, 2.28, 32.29], [2.95, 2.29, 30.53], [4.28, 4.57, 28.58], [5.5, 2.35, 28.12], [0.43, 10.92, 47.07], [1.71, 8.76, 46.47], [6.79, 8.76, 44.64], [0.43, 10.92, 42.9], [1.71, 8.76, 42.08], [0.42, 10.92, 40.18], [1.71, 8.76, 39.37], [6.79, 8.76, 37.59], [0.42, 10.92, 35.82], [1.71, 8.76, 35.0], [0.42, 10.92, 33.1], [1.72, 8.77, 32.3], [6.79, 8.77, 30.56], [0.53, 10.72, 28.62], [1.83, 8.32, 28.18], [4.24, 8.76, 47.07], [5.53, 6.6, 46.47], [2.98, 6.61, 44.64], [4.24, 8.76, 42.9], [5.52, 6.6, 42.08], [4.24, 8.76, 40.18], [5.52, 6.6, 39.37], [2.97, 6.6, 37.59], [4.24, 8.76, 35.82], [5.52, 6.6, 35.0], [4.24, 8.76, 33.1], [5.52, 6.61, 32.33], [3.07, 6.57, 30.61], [4.31, 8.88, 28.79], [5.72, 6.84, 27.82], [0.43, 15.23, 47.07], [1.71, 13.07, 46.47], [6.79, 13.08, 44.64], [0.43, 15.23, 42.9], [1.71, 13.07, 42.08], [0.42, 15.23, 40.18], [1.71, 13.07, 39.37], [6.79, 13.07, 37.59], [0.42, 15.23, 35.82], [1.71, 13.07, 35.0], [0.42, 15.23, 33.1], [1.7, 13.07, 32.26], [6.77, 13.07, 30.53], [0.41, 15.3, 28.62], [1.63, 13.07, 28.08], [4.24, 13.07, 47.07], [5.53, 10.92, 46.47], [2.98, 10.92, 44.64], [4.24, 13.07, 42.9], [5.52, 10.92, 42.08], [4.24, 13.07, 40.18], [5.52, 10.92, 39.37], [2.97, 10.92, 37.59], [4.24, 13.07, 35.82], [5.52, 10.92, 35.0], [4.24, 13.07, 33.1], [5.53, 10.93, 32.29], [3.03, 10.9, 30.48], [4.2, 13.04, 28.55], [5.76, 11.14, 27.82], [0.43, 19.55, 47.07], [1.71, 17.39, 46.47], [6.79, 17.39, 44.64], [0.43, 19.54, 42.9], [1.71, 17.39, 42.08], [0.42, 19.54, 40.18], [1.71, 17.39, 39.37], [6.79, 17.39, 37.59], [0.42, 19.54, 35.82], [1.71, 17.39, 35.0], [0.42, 19.54, 33.1], [1.7, 17.39, 32.3], [6.83, 17.34, 30.59], [0.45, 19.72, 28.8], [1.69, 17.59, 27.76], [4.24, 17.39, 47.07], [5.53, 15.23, 46.47], [2.98, 15.23, 44.64], [4.24, 17.39, 42.9], [5.52, 15.23, 42.08], [4.24, 17.39, 40.18], [5.52, 15.23, 39.37], [2.97, 15.23, 37.59], [4.24, 17.39, 35.82], [5.52, 15.23, 35.0], [4.24, 17.39, 33.1], [5.52, 15.22, 32.28], [2.9, 15.24, 30.5], [4.11, 17.34, 28.87], [5.47, 15.26, 28.13], [4.24, 0.13, 47.07], [5.53, 19.54, 46.47], [2.98, 19.55, 44.64], [4.24, 0.13, 42.9], [5.52, 19.54, 42.08], [4.24, 0.13, 40.18], [5.52, 19.54, 39.37], [2.97, 19.54, 37.59], [4.24, 0.13, 35.82], [5.52, 19.54, 35.0], [4.24, 0.13, 33.1], [5.52, 19.54, 32.28], [2.96, 19.56, 30.51], [4.21, 0.09, 28.65], [5.65, 19.19, 28.17]], "relaxed_positions_A": [[5.93, 8.13, 6.69], [1.7, 8.14, 6.69], [3.81, 9.62, 6.91], [7.62, 9.26, 7.01], [1.49, 0.01, 7.24], [6.13, 0.01, 7.24], [1.93, 6.74, 8.69], [5.7, 6.74, 8.69], [1.81, 1.2, 8.86], [5.82, 1.2, 8.85], [3.81, 8.34, 8.73], [0.0, 5.55, 8.84], [0.0, 2.13, 8.78], [3.81, 0.68, 8.56], [0.0, 8.57, 8.85], [3.81, 5.23, 8.77], [1.6, 21.53, 10.38], [2.25, 2.71, 10.23], [5.37, 2.71, 10.23], [6.03, 21.53, 10.38], [7.62, 4.05, 10.53], [3.81, 9.31, 10.77], [7.62, 9.36, 10.76], [3.81, 4.12, 10.54], [6.03, 8.11, 11.02], [5.38, 5.39, 11.05], [2.24, 5.39, 11.04], [1.6, 8.11, 11.02], [5.72, 1.35, 12.58], [1.91, 1.35, 12.58], [5.72, 6.74, 12.58], [1.91, 6.74, 12.58], [0.0, 2.7, 12.58], [3.81, 0.0, 12.58], [3.81, 7.63, 12.58], [0.0, 5.85, 12.58], [3.81, 3.16, 12.58], [0.0, 10.32, 12.58], [5.39, 5.39, 14.16], [6.05, 8.09, 14.16], [1.58, 8.09, 14.16], [2.23, 5.39, 14.16], [3.81, 9.44, 14.48], [0.0, 4.04, 14.48], [3.81, 4.04, 14.48], [0.0, 9.44, 14.48], [2.23, 2.7, 14.81], [1.58, 0.0, 14.81], [6.05, 0.0, 14.81], [5.39, 2.7, 14.81], [1.91, 6.74, 16.39], [5.72, 6.74, 16.39], [1.91, 1.35, 16.39], [5.72, 1.35, 16.39], [3.81, 8.09, 16.39], [0.0, 5.39, 16.39], [0.0, 2.23, 16.39], [3.81, 0.46, 16.39], [0.0, 8.55, 16.39], [3.81, 4.93, 16.39], [1.58, 0.0, 17.97], [2.23, 2.7, 17.97], [5.39, 2.7, 17.97], [6.05, 0.0, 17.97], [0.0, 4.04, 18.3], [3.81, 9.44, 18.3], [0.0, 9.44, 18.3], [3.81, 4.04, 18.3], [6.05, 8.09, 18.62], [5.39, 5.39, 18.62], [2.23, 5.39, 18.62], [1.58, 8.09, 18.62], [5.72, 1.35, 20.2], [1.91, 1.35, 20.2], [5.72, 6.74, 20.2], [1.91, 6.74, 20.2], [0.0, 2.7, 20.2], [3.81, 0.0, 20.2], [3.81, 7.63, 20.2], [0.0, 5.85, 20.2], [3.81, 3.16, 20.2], [0.0, 10.32, 20.2], [5.39, 5.4, 21.75], [6.05, 8.12, 21.76], [1.59, 8.09, 21.8], [2.24, 5.37, 21.73], [3.81, 9.3, 22.02], [0.01, 4.07, 22.23], [3.82, 4.12, 22.24], [0.01, 9.38, 22.07], [2.26, 2.69, 22.59], [1.6, 21.53, 22.53], [5.99, 21.54, 22.4], [5.42, 2.73, 22.5], [1.94, 6.74, 24.1], [5.71, 6.75, 24.04], [1.82, 1.26, 23.99], [5.83, 1.25, 23.91], [3.8, 8.34, 24.08], [0.03, 5.55, 23.93], [0.02, 2.17, 24.06], [3.83, 0.85, 24.33], [7.6, 8.63, 23.98], [3.8, 5.22, 23.98], [1.57, 21.57, 25.77], [6.24, 21.51, 25.39], [3.54, 9.81, 25.89], [7.56, 9.28, 25.88], [6.16, 7.79, 26.13], [1.7, 8.23, 26.2], [5.93, 18.92, 6.69], [1.7, 18.92, 6.69], [3.81, 20.41, 6.91], [7.62, 20.04, 7.01], [1.49, 10.79, 7.24], [6.13, 10.79, 7.24], [1.93, 17.53, 8.69], [5.7, 17.53, 8.69], [1.81, 11.99, 8.86], [5.82, 11.98, 8.85], [3.81, 19.12, 8.73], [0.0, 16.33, 8.84], [0.0, 12.92, 8.78], [3.81, 11.46, 8.56], [0.0, 19.35, 8.85], [3.81, 16.01, 8.77], [1.6, 10.75, 10.38], [2.25, 13.49, 10.23], [5.37, 13.5, 10.23], [6.03, 10.75, 10.38], [7.62, 14.84, 10.53], [3.81, 20.1, 10.77], [7.62, 20.14, 10.76], [3.81, 14.9, 10.54], [6.03, 18.89, 11.02], [5.38, 16.17, 11.05], [2.24, 16.17, 11.04], [1.6, 18.89, 11.02], [5.72, 12.13, 12.58], [1.91, 12.13, 12.58], [5.72, 17.52, 12.58], [1.91, 17.52, 12.58], [0.0, 13.48, 12.58], [3.81, 10.78, 12.58], [3.81, 18.41, 12.58], [0.0, 16.64, 12.58], [3.81, 13.94, 12.58], [0.0, 21.11, 12.58], [5.39, 16.18, 14.16], [6.05, 18.87, 14.16], [1.58, 18.87, 14.16], [2.23, 16.18, 14.16], [3.81, 20.22, 14.48], [0.0, 14.83, 14.48], [3.81, 14.83, 14.48], [0.0, 20.22, 14.48], [2.23, 13.48, 14.81], [1.58, 10.78, 14.81], [6.05, 10.78, 14.81], [5.39, 13.48, 14.81], [1.91, 17.52, 16.39], [5.72, 17.52, 16.39], [1.91, 12.13, 16.39], [5.72, 12.13, 16.39], [3.81, 18.87, 16.39], [0.0, 16.18, 16.39], [0.0, 13.02, 16.39], [3.81, 11.25, 16.39], [0.0, 19.33, 16.39], [3.81, 15.71, 16.39], [1.58, 10.78, 17.97], [2.23, 13.48, 17.97], [5.39, 13.48, 17.97], [6.05, 10.78, 17.97], [0.0, 14.83, 18.3], [3.81, 20.22, 18.3], [0.0, 20.22, 18.3], [3.81, 14.83, 18.3], [6.05, 18.87, 18.62], [5.39, 16.18, 18.62], [2.23, 16.18, 18.62], [1.58, 18.87, 18.62], [5.72, 12.13, 20.2], [1.91, 12.13, 20.2], [5.72, 17.52, 20.2], [1.91, 17.52, 20.2], [0.0, 13.48, 20.2], [3.81, 10.78, 20.2], [3.81, 18.41, 20.2], [0.0, 16.64, 20.2], [3.81, 13.94, 20.2], [0.0, 21.11, 20.2], [5.37, 16.16, 21.74], [6.04, 18.88, 21.77], [1.58, 18.9, 21.74], [2.26, 16.19, 21.74], [3.82, 20.08, 22.0], [7.59, 14.85, 22.2], [3.81, 14.88, 22.22], [7.61, 20.15, 22.09], [2.17, 13.53, 22.43], [1.64, 10.77, 22.37], [6.01, 10.75, 22.52], [5.38, 13.46, 22.54], [1.94, 17.47, 23.99], [5.68, 17.48, 24.11], [1.79, 12.08, 23.85], [5.78, 12.05, 23.99], [3.85, 19.03, 24.0], [7.6, 16.3, 23.92], [7.59, 12.97, 24.06], [3.77, 11.74, 24.31], [0.02, 19.33, 23.98], [3.83, 15.92, 24.0], [1.39, 10.75, 25.3], [5.97, 10.78, 25.75], [3.96, 20.49, 25.83], [0.06, 19.99, 25.89], [5.9, 18.98, 26.19], [1.67, 18.6, 26.03], [0.43, 2.29, 47.1], [1.72, 0.13, 46.5], [6.79, 0.13, 44.67], [0.43, 2.29, 42.93], [1.71, 0.13, 42.11], [0.43, 2.29, 40.21], [1.71, 0.13, 39.4], [6.79, 0.13, 37.62], [0.43, 2.29, 35.85], [1.71, 0.13, 35.03], [0.43, 2.29, 33.13], [1.71, 0.13, 32.32], [6.79, 0.17, 30.55], [0.39, 2.37, 28.79], [1.65, 0.4, 27.82], [0.43, 6.6, 47.1], [1.72, 4.45, 46.5], [6.79, 4.45, 44.67], [0.43, 6.6, 42.93], [1.71, 4.44, 42.11], [0.43, 6.6, 40.21], [1.71, 4.45, 39.4], [6.79, 4.44, 37.62], [0.43, 6.6, 35.85], [1.71, 4.44, 35.03], [0.43, 6.6, 33.13], [1.72, 4.43, 32.33], [6.73, 4.45, 30.57], [0.41, 6.51, 29.06], [1.7, 4.49, 28.17], [4.24, 4.45, 47.1], [5.53, 2.29, 46.5], [2.98, 2.29, 44.67], [4.24, 4.44, 42.93], [5.53, 2.29, 42.11], [4.24, 4.44, 40.21], [5.53, 2.29, 39.4], [2.98, 2.29, 37.62], [4.24, 4.44, 35.85], [5.53, 2.29, 35.03], [4.24, 4.44, 33.13], [5.51, 2.29, 32.31], [2.95, 2.29, 30.55], [4.28, 4.56, 28.53], [5.51, 2.32, 28.08], [0.43, 10.92, 47.1], [1.72, 8.76, 46.5], [6.79, 8.76, 44.67], [0.43, 10.91, 42.93], [1.71, 8.76, 42.11], [0.43, 10.92, 40.21], [1.71, 8.76, 39.4], [6.79, 8.76, 37.62], [0.43, 10.92, 35.85], [1.71, 8.76, 35.03], [0.43, 10.92, 33.13], [1.72, 8.77, 32.32], [6.8, 8.77, 30.56], [0.54, 10.73, 28.62], [1.84, 8.34, 28.19], [4.24, 8.76, 47.1], [5.53, 6.6, 46.5], [2.98, 6.6, 44.67], [4.24, 8.76, 42.93], [5.53, 6.6, 42.11], [4.24, 8.76, 40.21], [5.53, 6.6, 39.4], [2.98, 6.6, 37.62], [4.24, 8.76, 35.85], [5.53, 6.6, 35.03], [4.24, 8.76, 33.13], [5.52, 6.61, 32.34], [3.06, 6.57, 30.61], [4.32, 8.89, 28.78], [5.71, 6.84, 27.82], [0.43, 15.23, 47.1], [1.72, 13.07, 46.5], [6.79, 13.07, 44.67], [0.43, 15.23, 42.93], [1.71, 13.07, 42.11], [0.43, 15.23, 40.21], [1.71, 13.07, 39.4], [6.79, 13.07, 37.62], [0.43, 15.23, 35.85], [1.71, 13.07, 35.03], [0.43, 15.23, 33.13], [1.71, 13.07, 32.27], [6.78, 13.07, 30.53], [0.42, 15.3, 28.56], [1.63, 13.06, 28.02], [4.24, 13.07, 47.1], [5.53, 10.92, 46.5], [2.98, 10.92, 44.67], [4.24, 13.07, 42.93], [5.53, 10.91, 42.11], [4.24, 13.07, 40.21], [5.53, 10.92, 39.4], [2.98, 10.92, 37.62], [4.24, 13.07, 35.85], [5.53, 10.91, 35.03], [4.24, 13.07, 33.13], [5.53, 10.93, 32.31], [3.02, 10.9, 30.5], [4.2, 13.06, 28.53], [5.77, 11.14, 27.82], [0.43, 19.54, 47.1], [1.72, 17.39, 46.5], [6.79, 17.39, 44.67], [0.43, 19.54, 42.93], [1.71, 17.38, 42.11], [0.43, 19.54, 40.21], [1.71, 17.39, 39.4], [6.79, 17.39, 37.62], [0.43, 19.54, 35.85], [1.71, 17.38, 35.03], [0.43, 19.54, 33.13], [1.71, 17.39, 32.32], [6.83, 17.34, 30.58], [0.45, 19.73, 28.8], [1.7, 17.62, 27.76], [4.24, 17.39, 47.1], [5.53, 15.23, 46.5], [2.98, 15.23, 44.67], [4.24, 17.38, 42.93], [5.53, 15.23, 42.11], [4.24, 17.39, 40.21], [5.53, 15.23, 39.4], [2.98, 15.23, 37.62], [4.24, 17.39, 35.85], [5.53, 15.23, 35.03], [4.24, 17.39, 33.13], [5.52, 15.22, 32.29], [2.91, 15.24, 30.5], [4.13, 17.32, 28.82], [5.48, 15.25, 28.07], [4.24, 0.13, 47.1], [5.53, 19.54, 46.5], [2.98, 19.54, 44.67], [4.24, 0.13, 42.93], [5.53, 19.54, 42.11], [4.24, 0.13, 40.21], [5.53, 19.54, 39.4], [2.98, 19.54, 37.62], [4.24, 0.13, 35.85], [5.53, 19.54, 35.03], [4.24, 0.13, 33.13], [5.53, 19.54, 32.3], [2.96, 19.56, 30.52], [4.22, 0.09, 28.65], [5.66, 19.21, 28.17]], "largest_force_eV_per_A": 0.018}, "notes_on_the_results": {"warnings": ["La₂Zr₂O₇'s bare levels, and so the dipole, are those of its partly filled plane, and may be far from a real surface's. So may the line-up, where the crystals hardly bond."]}, "run_times": ["structure search with the learned potential PET-MAD and D3 (370 atoms): 1,539 s on 16 vCPUs (AMD EPYC).", "r²SCAN+rVV10 potentials and edges of a bulk crystal in our DFT code, 2 runs (5 to 22 atoms): 8 to 9 s each on 16 vCPUs (AMD EPYC).", "HSE06 band edges of a bulk crystal in our DFT code (22 atoms): 13 s on 60 vCPUs (AMD EPYC).", "HSE06 band edges of a bulk crystal in our DFT code (5 atoms): 8 s on 16 vCPUs (AMD EPYC).", "r²SCAN+rVV10 relaxation of a slab in our DFT code (370 atoms): 1,018 s on 60 vCPUs (AMD EPYC).", "r²SCAN+rVV10 single point of a slab in our DFT code (370 atoms): 740 s on 60 vCPUs (AMD EPYC).", "r²SCAN+rVV10 relaxation of a slab in our DFT code, 2 runs (150 to 220 atoms): 235 to 375 s each on 16 vCPUs (AMD EPYC, Intel Xeon).", "r²SCAN+rVV10 single point of a slab in our DFT code, 2 runs (150 to 220 atoms): 362 to 467 s each on 16 vCPUs (Intel Xeon)."]}